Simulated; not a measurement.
{"material": "Cmcm La₃TaO₇(001) on F-43m AlP(110)", "family": "junctions of semiconductors and insulators", "design": {"substrate": "AlP", "film": "La3TaO7", "fit": 1}, "method": "One abrupt interface between two stoichiometric slabs in vacuum, at 0 K, with the film strained to the substrate. Indices are on the axes of each space group's standard setting. Each crystal was relaxed beforehand in r²SCAN+rVV10 in VASP. The learned potential PET-MAD ranked its faces and endings, and with D3 chose the arrangement, and but for magnetic metals and some other magnets set the film's thinning and inner displacements and each slab's far face, which DFT holds as they are. r²SCAN+rVV10 in our DFT code (PAW, 480 eV, dipole correction) relaxed up to 6 Å on each side of the interface, and the same atoms of each slab alone, for up to three pairs of endings. The values are those of the pair with the highest work of separation less the cost of its two cuts, which is the potential's less what the bare slabs gain in DFT. Band edges are those of the unstrained bulk crystals in HSE06, plus any spin–orbit shift from r²SCAN in VASP, lined up by the atoms' potentials in each slab's middle, and followed to the interface along any field there.", "check_against_measurements": {"summary": "The valence offsets were compared with published measurements on 103 pairs, whatever face was measured, and the conduction offsets on 40, many of them derived from measured gaps. They were 0.91 and 0.93 eV off (root mean square). Half of the valence offsets were within 0.38 eV, but 19 missed by over 1 eV, and the worst by 3.9 eV. Sorted afterwards, those with a face that is said to be made neutral by a partly filled plane, or with a warning of a field, did no better than predicting no change, and those with a gap of over 6 eV were about 1.2 eV off. The work and the dipole are unchecked. About a fifth of the library was added after this comparison: most of its magnets, ordered alloys and semimetals, every crystal of over 24 atoms, and those with Pr, Nd or a noble gas.", "properties": {"valence offset": {"bar": "missed, with a mean error in a change of 0.92 eV, against a bar of 0.35 and 1.76 for predicting no change", "least_change_taken_as_resolved": "0.95 eV"}, "conduction offset": {"bar": "missed, with a mean error in a change of 0.70 eV, against a bar of 0.35 and 1.42 for predicting no change", "least_change_taken_as_resolved": "0.95 eV"}}}, "known_limit": "Our DFT code often warns that a k-mesh, which is shifted off Γ, lacks the crystal's symmetry. For 107 bulk crystals with that warning, the HSE06 gaps were within 0.1 eV of VASP's. Its effect on the slabs is untested.", "warnings": ["Nothing tests how far the two crystals would react in time, or whether this interface could be grown. Other faces, endings or oxygen contents can give very different values."], "caution": "Some of these results are doubtful; see the notes after them.", "substrate": {"formula": "AlP", "space_group": "F-43m", "lattice_lengths_A": [5.464, 5.464, 5.464], "face": "(110)", "cells_in_the_ending": 1, "outer_planes_before_relaxing": "AlP, AlP at 1.9 Å", "on_the_relaxed_bare_face": "each element's outermost atom lies at a depth of 0.0 Å for P and 0.6 Å for Al", "hse06_gap_eV": 2.27, "r2scan_rvv10_gap_without_spin_orbit_coupling_eV": 1.86, "spin_orbit_coupling_included": false, "bare_ionisation_energy_eV": 6.28, "bare_electron_affinity_eV": 4.02}, "film": {"formula": "La3TaO7", "space_group": "Cmcm", "lattice_lengths_A": [11.17, 7.529, 7.749], "face": "(001)", "cells_in_the_ending": 1, "outer_planes_before_relaxing": "LaTaO₂, O₂ at 0.5 Å, La₂O₃ at 2.2 Å", "on_the_relaxed_bare_face": "each element's outermost atom lies at a depth of 0.0 Å for O, 0.4 Å for La and 0.7 Å for Ta", "note": "The lattice lengths are the unstrained crystal's, and the bare levels the strained film's.", "hse06_gap_eV": 4.93, "r2scan_rvv10_gap_without_spin_orbit_coupling_eV": 3.94, "spin_orbit_coupling_included": true, "bare_ionisation_energy_eV": 6.46, "bare_electron_affinity_eV": 1.54}, "fit": "1 cell of La₃TaO₇(001) on 2 of AlP(110), with [1-10] along [1-1-2], in 42.2 Å² and 95 atoms; the film is strained by +2.6% and −2.2% in the plane and +0.5% along its normal", "values": {"valence_offset_eV": -2.56, "conduction_offset_eV": 0.11, "work_of_separation_J_per_m2": 1.85, "shortest_distance_across_A": 1.8, "interface_dipole_eV": -2.37, "alignment": "between types I and II, as the two conduction edges are nearly level"}, "standard_errors": {}, "definitions": {"valence_offset_eV": "The film's valence edge less the substrate's.", "conduction_offset_eV": "The film's conduction edge less the substrate's.", "work_of_separation_J_per_m2": "The energy to part the interface into two relaxed slabs, with the film still strained.", "shortest_distance_across_A": "The shortest distance between an atom of the substrate and one of the film.", "interface_dipole_eV": "How far joining raises the film's levels against the substrate's, from where a common vacuum level puts them."}, "search": ["the learned potential PET-MAD, with D3's dispersion, relaxed 32 placings of 2 pairs of endings, and has a work of separation of 1.77 J/m² for this one", "AlP ends, before relaxing and in one cell of its face, in AlP, AlP at 1.9 Å", "La₃TaO₇ ends, before relaxing and in one cell of its face, in LaTaO₂, O₂ at 0.5 Å, La₂O₃ at 2.2 Å"], "other_endings": ["in the same DFT with La₃TaO₇ ending in La₂O₃, LaTaO₂ at 1.8 Å, O₂ at 2.2 Å, which ranks 0.31 J/m² behind: valence offset −2.37 eV, conduction offset +0.29 eV, dipole −3.70 eV and work of separation 1.61 J/m², with a bare ionisation energy of 4.96 eV for La₃TaO₇ and O–Al nearest across (its joined cell's furthest atom, of O, moved 0.92 Å)"], "bonding": "shortest distance across 1.80 Å (O–Al, the film's atom first); contacts within 1.17 times their covalent radii and 0.7 Å of both atoms' shortest: O–Al 4.7 per nm² at 1.80–1.81 Å, Ta–P 2.4 per nm² at 2.69 Å, La–P 2.4 per nm² at 2.87 Å", "structure": {"cell_A": [[3.863, 5.464, 0.0], [-3.863, 5.464, 0.0], [0.0, 0.0, 50.4]], "symbols": "Al P Al P Al P Al P Al P Al P Al P Al P Al P Al P Al P Al P Al P Al P Al P Al P Al P Al P Al P Al P La La O O O O O La Ta O O La La O O O O O La Ta O O La La O O O O O La Ta O O La La O O O O O La Ta O O La La O O O O O La Ta O O", "substrate_atoms": 40, "positions_from_the_learned_potential_A": [[-1.94, 7.79, 7.3], [-0.0, 1.22, 6.69], [-0.0, 0.0, 8.71], [1.93, 4.1, 8.81], [-1.93, 8.18, 10.74], [0.0, 1.34, 10.7], [0.0, 0.0, 12.65], [1.93, 4.1, 12.65], [1.93, 2.73, 14.58], [0.0, 1.37, 14.58], [0.0, 0.0, 16.51], [1.93, 4.1, 16.51], [1.93, 2.73, 18.45], [-0.0, 1.37, 18.45], [3.85, 5.47, 20.39], [1.93, 4.1, 20.33], [-1.93, 8.16, 22.2], [-0.02, 1.37, 22.33], [3.75, 5.41, 24.24], [1.92, 4.03, 24.07], [1.93, 7.79, 7.3], [-0.0, 6.69, 6.69], [-0.0, 5.47, 8.71], [-1.93, 4.1, 8.81], [1.93, 8.18, 10.74], [0.0, 6.81, 10.7], [0.0, 5.46, 12.65], [-1.93, 4.1, 12.65], [1.93, 8.2, 14.58], [0.0, 6.83, 14.58], [0.0, 5.46, 16.51], [-1.93, 4.1, 16.51], [1.93, 8.2, 18.45], [0.0, 6.83, 18.45], [0.01, 5.47, 20.39], [-1.93, 4.11, 20.38], [-1.93, 2.78, 22.32], [0.02, 6.84, 22.33], [0.11, 5.42, 24.25], [-1.92, 4.12, 24.31], [0.36, 5.34, 43.63], [0.36, 9.96, 43.63], [1.4, 7.65, 43.71], [-1.78, 5.99, 43.62], [2.08, 3.85, 43.62], [-0.41, 3.54, 42.1], [-0.41, 0.83, 42.1], [-2.16, 7.65, 41.9], [1.99, 7.65, 41.87], [0.67, 6.22, 41.52], [0.67, 9.08, 41.52], [-0.36, 4.68, 39.86], [3.5, 5.15, 39.85], [-1.42, 2.19, 39.88], [1.74, 3.6, 39.88], [-2.12, 6.23, 39.88], [0.54, 6.27, 38.2], [0.5, 9.0, 38.19], [-1.93, 7.65, 37.95], [1.94, 7.65, 37.95], [-0.53, 3.56, 37.69], [-0.48, 0.83, 37.7], [0.34, 5.16, 36.0], [0.35, 10.14, 36.0], [1.48, 7.65, 36.0], [-1.74, 6.22, 36.0], [2.11, 3.62, 36.0], [-0.52, 3.56, 34.3], [-0.48, 0.83, 34.3], [-1.93, 7.65, 34.05], [1.94, 7.65, 34.05], [0.53, 6.27, 33.8], [0.5, 9.01, 33.81], [-0.33, 4.68, 32.1], [3.53, 5.16, 32.1], [-1.46, 2.19, 32.1], [1.76, 3.61, 32.1], [-2.1, 6.21, 32.1], [0.55, 6.26, 30.42], [0.54, 8.98, 30.13], [-1.97, 7.67, 30.19], [1.93, 7.63, 30.1], [-0.53, 3.55, 29.91], [-0.3, 0.91, 30.12], [0.14, 5.11, 28.2], [-0.05, 10.59, 28.15], [1.91, 6.92, 28.17], [-1.87, 6.28, 28.19], [1.99, 3.69, 28.28], [-0.38, 3.26, 26.84], [-0.45, 0.89, 25.74], [-1.82, 7.76, 26.37], [1.98, 7.78, 26.28], [0.42, 6.38, 25.74], [0.45, 8.74, 26.84]], "relaxed_positions_A": [[-1.94, 7.79, 7.3], [-0.0, 1.22, 6.69], [-0.0, 0.0, 8.71], [1.93, 4.1, 8.81], [-1.93, 8.18, 10.74], [0.0, 1.34, 10.7], [0.0, 0.0, 12.65], [1.93, 4.1, 12.65], [1.93, 2.73, 14.58], [0.0, 1.37, 14.58], [0.0, 0.0, 16.51], [1.93, 4.1, 16.51], [1.93, 2.73, 18.45], [0.0, 1.37, 18.45], [3.85, 5.47, 20.39], [1.93, 4.1, 20.34], [-1.93, 8.15, 22.22], [-0.01, 1.36, 22.35], [3.76, 5.41, 24.26], [1.93, 4.03, 24.09], [1.93, 7.79, 7.3], [-0.0, 6.69, 6.69], [-0.0, 5.47, 8.71], [-1.93, 4.1, 8.81], [1.93, 8.18, 10.74], [0.0, 6.81, 10.7], [0.0, 5.46, 12.65], [-1.93, 4.1, 12.65], [1.93, 8.2, 14.58], [0.0, 6.83, 14.58], [0.0, 5.46, 16.51], [-1.93, 4.1, 16.51], [1.93, 8.2, 18.45], [0.0, 6.83, 18.45], [0.01, 5.48, 20.39], [-1.93, 4.12, 20.38], [-1.93, 2.78, 22.33], [0.02, 6.83, 22.34], [0.11, 5.42, 24.27], [-1.92, 4.12, 24.32], [0.36, 5.33, 43.65], [0.36, 9.96, 43.65], [1.4, 7.65, 43.73], [-1.78, 5.99, 43.64], [2.08, 3.85, 43.64], [-0.41, 3.54, 42.12], [-0.41, 0.83, 42.12], [-2.17, 7.64, 41.92], [1.99, 7.65, 41.89], [0.67, 6.21, 41.54], [0.67, 9.08, 41.54], [-0.36, 4.68, 39.88], [3.5, 5.15, 39.87], [-1.42, 2.19, 39.9], [1.74, 3.6, 39.9], [-2.12, 6.23, 39.9], [0.53, 6.27, 38.22], [0.5, 9.0, 38.21], [-1.93, 7.65, 37.97], [1.94, 7.65, 37.97], [-0.53, 3.56, 37.71], [-0.48, 0.83, 37.72], [0.34, 5.16, 36.02], [0.35, 10.14, 36.02], [1.47, 7.65, 36.02], [-1.74, 6.22, 36.02], [2.11, 3.61, 36.02], [-0.53, 3.56, 34.32], [-0.48, 0.83, 34.32], [-1.93, 7.65, 34.07], [1.94, 7.65, 34.07], [0.53, 6.27, 33.82], [0.5, 9.0, 33.83], [-0.33, 4.67, 32.12], [3.53, 5.16, 32.12], [-1.46, 2.19, 32.12], [1.76, 3.61, 32.12], [-2.1, 6.21, 32.12], [0.55, 6.25, 30.43], [0.53, 8.97, 30.15], [-1.97, 7.67, 30.2], [1.92, 7.63, 30.13], [-0.55, 3.56, 29.93], [-0.3, 0.91, 30.13], [0.14, 5.11, 28.21], [-0.05, 10.6, 28.15], [1.9, 6.94, 28.19], [-1.87, 6.28, 28.2], [1.99, 3.69, 28.28], [-0.39, 3.26, 26.85], [-0.43, 0.9, 25.76], [-1.83, 7.77, 26.38], [1.97, 7.76, 26.3], [0.42, 6.39, 25.76], [0.45, 8.74, 26.84]], "largest_force_eV_per_A": 0.034}, "notes_on_the_results": {"warnings": ["Alone, the slab of La₃TaO₇ has rearranged, moving an atom of O by 1.6 Å. Its bare levels are that slab's, and the work is measured against it."]}, "run_times": ["structure search with the learned potential PET-MAD and D3 (95 atoms): 233 s on 16 vCPUs (Intel Xeon).", "r²SCAN+rVV10 potentials and edges of a bulk crystal in our DFT code, 2 runs (2 to 22 atoms): 7 to 12 s each on 16 vCPUs (AMD EPYC).", "HSE06 band edges of a bulk crystal in our DFT code (2 atoms): 4 s on 16 vCPUs (AMD EPYC).", "HSE06 band edges of a bulk crystal in our DFT code (22 atoms): 7 s on 60 vCPUs (AMD EPYC).", "r²SCAN+rVV10 relaxation of a slab in our DFT code, 5 runs (40 to 95 atoms): 54 to 176 s each on 16 vCPUs (AMD EPYC, Intel Xeon).", "r²SCAN+rVV10 single point of a slab in our DFT code, 5 runs (40 to 95 atoms): 21 to 179 s each on 16 vCPUs (AMD EPYC, Intel Xeon)."]}